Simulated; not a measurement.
{"formula": "Gd3Si2S8At", "space_group": "C2/c", "property": "orbital make-up of the electronic states", "method": {"name": "r²SCAN, with Löwdin's projections of the states", "program": "our DFT code", "known_error": "In our tests on 61 crystals, our DFT code and VASP agreed within 0.05 eV on a centre and 1 point on a share nine times in ten, but another choice of orbitals often changes a share by 10 to 60% of itself, and typically moves a centre by 0.1 eV, or by 0.3 for an early metal's d and 0.7 for a metal's p."}, "notes": ["Our DFT code projects the states on free atoms' orbitals, made orthogonal by Löwdin's method, and our own script averages over energy, so counts and shares are approximate.", "A shell's centre is the mean energy of the middle 80% of its filled states, over all its element's atoms, and its marks are the means around their 10% and 90% points. Its count includes its share of the bonds, so a formally empty shell has one too.", "r²SCAN puts Gd's filled 4f states about 3 eV too high, and its empty ones too low.", "Energies are from the valence-band top, and states are counted down to −12 eV, or −17 for Gd 5d, Si 3p, S 3p and At 6p. A shell may have gaps between its marks, so its centre is a mean and needn't be a level. Weight in a distant band can pull a mark far out, and the centre too.", "The shares of the highest filled and the lowest empty state are means over any states that are degenerate with them. Those within 0.3 eV can differ, since a flatter band nearby can outweigh that state.", "The rest of the states lies in shells that aren't named, such as most elements' outer s, or in no orbital, as between the atoms. Most metals' empty p shells aren't projected on, so their neighbours' counts and shares take in part of that weight.", "The d shell of Gd is wide enough to take in part of the neighbours' states, so its weight in the filled states can be too high.", "These states are calculated without spin–orbit coupling, which would split At 6p and Gd 4f.", "The remaining notes are on the crystal's structure and ground state.", "Nearly all the compounds of At from which the hull is built are copies of like elements' compounds, so a missing competing phase is likelier than usual.", "Spin–orbit coupling, left out unless a result names it, is strong in At. In our r²SCAN tests it raised four astatides' formation energies by 0.2 eV per At atom, lowered KAtF₄'s by as much, and narrowed the astatides' gaps by up to 0.9 eV.", "The gap in r²SCAN is typically 20 to 30% too narrow, by our tests.", "With spin–orbit coupling a gap in r²SCAN is usually too narrow, so it needn't be nearer the real one than the gap without.", "r²SCAN can choose the wrong magnetic order, or give one to a crystal that really has none."], "caution": "The crystal's structure or ground state is in some doubt; see the notes after the results.", "structure": {"cell": {"a": 15.884, "b": 7.758, "c": 10.683, "beta": 98.83}, "sites": [["Gd", "4e", 0, 0.1024, 0.25], ["Gd", "8f", 0.2019, 0.3743, 0.6802], ["Si", "8f", 0.1587, 0.0386, 0.0262], ["S", "8f", 0.0689, 0.1593, 0.5354], ["S", "8f", 0.1435, 0.2479, 0.1464], ["S", "8f", 0.1486, 0.1, 0.8321], ["S", "8f", 0.2183, 0.4333, 0.4137], ["At", "4e", 0, 0.5196, 0.25]], "relaxed_in": "r²SCAN", "starting_structure": "a guess, made by putting other elements into another crystal's structure, with its cell estimated from like compounds, by learned potentials and a fit to DFT's volumes"}, "values": {"filled_shells": {"Gd 5d": {"electrons_per_atom": 1.7, "centre_eV": null, "lower_mark_eV": null, "upper_mark_eV": -0.8}, "Gd 4f": {"electrons_per_atom": 7.1, "centre_eV": -4.93, "lower_mark_eV": -5.0, "upper_mark_eV": -4.8}, "Si 3p": {"electrons_per_atom": 2.2, "centre_eV": null, "lower_mark_eV": null, "upper_mark_eV": -2.8}, "S 3p": {"electrons_per_atom": 4.7, "centre_eV": -2.53, "lower_mark_eV": -5.2, "upper_mark_eV": -0.7}, "At 6p": {"electrons_per_atom": 5.2, "centre_eV": -1.0, "lower_mark_eV": -3.1, "upper_mark_eV": -0.2}}, "shares_within_0.3_eV_of_the_valence_band_top_percent": {"At 6p": 53, "S 3p": 38, "Gd 5d": 4, "Gd 4f": 1, "Si 3p": 1, "the rest": 3}, "shares_within_0.3_eV_of_the_conduction_band_bottom_percent": {"Gd 4f": 97, "Gd 5d": 1, "S 3p": 1, "the rest": 1}, "shares_of_the_highest_filled_state_percent": {"At 6p": 53, "S 3p": 42, "Gd 5d": 3, "Gd 4f": 1, "the rest": 2}, "shares_of_the_lowest_empty_state_percent": {"Gd 4f": 94, "Gd 5d": 3, "the rest": 2}}, "ground_state": {"method": "r²SCAN", "program": "our DFT code", "energy_above_hull_meV_per_atom": 7, "magnetic_order": "antiferromagnetic", "kind_of_order_is_decided_in_this_method": false}, "notes_on_the_results": {"notes": ["Part of Gd 5d lies far down, among the s bands, which pull its lower mark down to −12.0 eV, and can pull its centre too, which comes out at −3.42 eV, so neither is given as a value.", "Part of Si 3p lies far down, among the s bands, which pull its lower mark down to −12.7 eV, and can pull its centre too, which comes out at −7.12 eV, so neither is given as a value.", "The remaining notes are on the crystal's structure and ground state.", "The magnetic order is undecided, since the lowest states are too close to rank with confidence.", "The ground state's band edges weren't searched for again with spin–orbit coupling, so its gap with that may be too wide."]}, "run_times": {"this_property": ["Our DFT code, r²SCAN single point with density of states (28 atoms, 48 k-points, 384-point k-mesh for the density of states, spin-polarised): 20 min on 16 vCPUs (Intel Xeon)."]}}